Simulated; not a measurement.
{"reaction": "Ti(N(CH3)2)4 + Zn(C2H5)2 → Ti(N(CH3)2)3(C2H5) + Zn(N(CH3)2)(C2H5)", "what": "Exchange of ligands in the gas: N(CH3)2 on Ti changes places with C2H5 on the Zn of Zn(C2H5)2.", "about": "One reaction of two uncharged molecules in the gas. The first is a precursor for atomic layer or chemical vapour deposition, a fragment of one or the product of its earlier exchanges, and the other a co-reactant, etchant, by-product or radical that it may meet. Such reactions run where doses overlap, and are only analogues of those on a surface. The reaction was listed by rule, so the same pair may react faster in another way, and its molecules may never have been made. Each is taken as a monomer, though some, such as BH3 and many of Al's, dimerise. Formulas show which atoms are joined, and no multiple bonds.", "method": {"program": "PySCF 2.15.1, in Gaussian basis sets with density fitting. Elements beyond Kr have scalar-relativistic core potentials, and lighter ones no relativity.", "search": "The learned potential OrbMol-v2 searched each molecule's shapes, conformers and spins. It sought the path from random guesses with the bonds half made, and by drawing the free molecules together, and followed each saddle down on both sides. Isomers of one complex are taken to interconvert freely.", "structures": "The lowest few forms of each molecule and the lowest path's saddles were relaxed in ωB97X-D3(BJ), in def2-TZVP with def2-SVP on C and H. So were that path's intermediates, and the reactants' complex and the deepest one where the potential binds them by over 34 kJ/mol, in one whole spin. That functional also gave the harmonic vibrations (by finite differences), the dipoles, the Mayer bond orders and the Hirshfeld charges, whose free atoms are spherical, spin-restricted Hartree–Fock ones.", "energies": "Single points on those structures in def2-TZVPD, with no counterpoise correction. ωB97M-V is the main method, and each molecule has the spin that is lowest in it. Open shells are unrestricted, and so is a singlet saddle, pair's complex or molecule with a partly filled d shell, where ωB97X-D3(BJ) finds that lower. Those states were tested for stability only in that functional, from which the others start. The d⁰ molecules of Cr, Ru and Os were tested too, unless a doubt says otherwise, but are taken as open shells only where all four functionals prefer that by 8 kJ/mol or more, since exact exchange favours it. Other singlet molecules are restricted and untested. r²SCAN has no exact exchange, and usually puts barriers too low. Spin–orbit coupling is left out, but for the levels of free O, OH and halogen atoms, which are from separate first-order PBE0 runs in our DFT code.", "thermal_terms": "Ideal gases at 1 bar, of rigid rotors with unscaled harmonic vibrations, each in one conformer. The entropy of modes under about 100 cm⁻¹ is damped by Grimme's formula. All the methods share these terms."}, "known_errors": ["Against measurements on small molecules, ωB97M-V missed three of our five marks. Its reaction enthalpies are off by 7 kJ/mol on average (8%) in 27 cases with no transition metal, which passed, and by 20 (24%) in 14 with one, which missed. Its 16 rates of abstraction are off threefold on average, which passed. Its 12 other rates are off twentyfold, and their changes between like cases by 106%, which missed. The worst are its only two of transition metals: Ti(NMe2)4 with NH3 is ten million times too slow, for no known reason, and Fe(CO)4 with H2, which changes spin, 20,000 times too fast. Its 20 activation energies are off by 7 kJ/mol (42%), which missed. In that order CCSD(T), which lacks that Ti case, is off by 6%, 16%, elevenfold, eightfold and 21%. Four more cases have no calculated rate. Nearly all the rates are of silanes and germanes, and none is of Mo, W, Ru, Rh or Ir, nor of an exchange between centres, a silylation, an addition to an oxo or a transfer of O.", "In 47 random cases with a rate, most of them small, a separate search from other random starts gave one over ten times higher in 1 (2%), by 300,000 times, and over ten times lower in 2.", "DFT refines only the potential's lowest saddle for a stage, unless that fails. "], "molecules": {"Ti(N(CH3)2)4": {"spin": "singlet", "reacting_bonds": ["Ti–N 1.90 Å, order 0.96"], "dipole_D": 0.0, "symmetry_number": 2}, "Zn(C2H5)2": {"spin": "singlet", "reacting_bonds": ["Zn–C 1.96 Å, order 0.97"], "charges_e": ["Zn +0.48"], "dipole_D": 0.13, "symmetry_number": 2}, "Ti(N(CH3)2)3(C2H5)": {"spin": "singlet", "reacting_bonds": ["Ti–C 2.11 Å, order 1.04"], "dipole_D": 1.23, "symmetry_number": 1}, "Zn(N(CH3)2)(C2H5)": {"spin": "singlet", "reacting_bonds": ["Zn–N 1.82 Å, order 0.98"], "charges_e": ["Zn +0.50"], "dipole_D": 0.35, "symmetry_number": 1}}, "reaction_enthalpy_at_298_K_kJ_mol": {"ωB97M-V": 66.2, "PW6B95-D3(BJ)": 66.7, "PBE0-D3(BJ)": 69.7, "r²SCAN-D4": 69.5, "range": "3.5 kJ/mol, 5% of their mean size", "signs": "agree"}, "of_which_zero_point_kJ_mol": 0.1, "reaction_entropy_at_298_K_J_mol_K": 13.9, "ωB97M-V_reaction_free_energy_at_1_bar_kJ_mol": {"100 °C": 60.7, "200 °C": 58.8, "300 °C": 56.8, "400 °C": 54.8}, "paths": [{"whole_spin": "singlet", "tries": 272, "path": "The lowest found, which DFT didn't confirm whole, so it has no rate. A lower one may exist.", "stages": [{"no_saddle_in_DFT": "The potential has one between the reactants' complex and the products' complex. Its run crashed, or ran out of time or memory."}], "lowest_complexes_found": [{"what": "the reactants' complex", "enthalpy_over_the_free_reactants_at_298_K_kJ_mol": {"ωB97M-V": -42.3, "PW6B95-D3(BJ)": -41.0, "PBE0-D3(BJ)": -35.7, "r²SCAN-D4": -37.6, "range": "6.6 kJ/mol, 17% of their mean size", "signs": "agree"}, "entropy_at_298_K_J_mol_K": -213.4, "parting": ["Ti–N 1.97 Å, order 0.75", "Zn–C 2.01 Å, order 0.93"], "forming": ["Ti–C 4.00 Å, order 0.03", "Zn–N 2.28 Å, order 0.16"], "charge_on_the_first_reactants_atoms_e": 0.24}]}], "run_times": ["search over shapes, conformers and spins, with the learned potential OrbMol-v2, 2 runs (35 to 37 atoms): 112 to 115 s each on 16 vCPUs (Intel Xeon).", "ωB97X-D3(BJ) relaxations and vibrations, and single points in four functionals, in PySCF, 2 runs (35 to 37 atoms): 5,053 to 5,897 s each on 16 vCPUs (AMD EPYC, Intel Xeon).", "search over shapes, conformers and spins, with the learned potential OrbMol-v2, 2 runs (15 to 17 atoms): 30 to 48 s each on 4 vCPUs (AMD EPYC).", "ωB97X-D3(BJ) relaxations and vibrations, and single points in four functionals, in PySCF, 2 runs (15 to 17 atoms): 303 to 546 s each on 8 vCPUs (AMD EPYC).", "search for a reaction's path, with the learned potential OrbMol-v2 (52 atoms): 8,244 s on 16 vCPUs (AMD EPYC).", "a saddle search in PySCF, with no result as it passed its time limit: 60,004 s on 32 vCPUs (AMD EPYC).", "a saddle search in PySCF, with no result as it passed its time limit: 60,004 s on 60 vCPUs (AMD EPYC).", "ωB97X-D3(BJ) relaxation of a complex, its vibrations, and single points in four functionals, in PySCF (52 atoms): 19,108 s on 32 vCPUs (AMD EPYC).", "search for a reaction's path, with the learned potential OrbMol-v2 (52 atoms): 5,181 s on 32 vCPUs (AMD EPYC)."]}